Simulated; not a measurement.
{"series": "Selective deposition: MoO₂Cl₂ [dichlorodioxomolybdenum] on a layer of each inhibitor on amorphous SiO₂ with 4.1 OH per nm²", "what_changes": "the inhibitor", "about": "These values are gathered from the members' own records, and the series may have further members that aren't given here. A pair of members is compared in the methods that have both. The methods disagree on it if two put it in opposite orders, each by more than any stated margin, and it's otherwise too close to tell if one is within that margin. Signs are counted likewise. A percentage is null where the mean size is within the margin. Agreement between methods doesn't show that they're right.", "quantities": [{"quantity": "the whole precursor's adsorption energy on the full layer, in eV", "methods_and_checks": ["Plane-wave PAW DFT on slabs in the DFT code. Learned potentials proposed the structures, r²SCAN+rVV10 converged them, and any other method is a single point on those. Energies have no zero-point terms. Each member has the fastest of its searched reactions, by transition-state theory at 250 °C and 10 Pa, so the sort can change along the series. A product can fall back until its by-product leaves, or until a further step uses it up, which is assumed to take a second. An H atom that splits off an arriving molecule on a metal is assumed not to return. The layer is one packing in a small periodic cell, on an ideal slab, and a missing molecule repeats in every cell. A real layer has a range of gaps, and boundaries and dirt, and can spread aside to make room. A co-reactant can also change it, as by hydrolysing a silane's remaining ligands. So these numbers don't say whether a real film grows. No barrier in a layer has been checked against a measurement. Forty cases on layers were searched again, from another seed and with twice the effort. In r²SCAN+rVV10, 76 bound states moved by 0.06 eV on average (5% of the binding), and three were lower by 0.2 to 0.9 eV. 126 reactions' tops moved by 0.15 eV (13% of their mean distance from the gas's level): 12 were lower by 0.2 to 1.3 eV, and 14 higher by 0.2 to 1.0. So the fastest rate at 250 °C moved over a hundredfold on 17 of 75 faces. Both searches share their potentials and their rules for sites, and can miss the same path. These are calculated steps on ideal slabs, and no forecast of whether or where a film grows, even where the methods agree. A rule that we built on such steps called 22 of 50 published cases of selective deposition rightly (44%), where always saying “no selectivity” gets 25."], "members": [{"member": "APTES [(3-aminopropyl)triethoxysilane]", "r²SCAN+rVV10": -1.0, "rev-vdW-DF2": -0.85, "optB88-vdW": -1.02, "HSE06-D3(BJ)": -1.09, "ωB97M-V": -1.02}, {"member": "AcOH [acetic acid]", "r²SCAN+rVV10": -0.81, "rev-vdW-DF2": -0.61, "optB88-vdW": -0.81, "HSE06-D3(BJ)": -0.8, "ωB97M-V": -0.81}, {"member": "BuPO₃H₂ [butylphosphonic acid]", "r²SCAN+rVV10": -0.87, "rev-vdW-DF2": -0.66, "optB88-vdW": -0.88, "HSE06-D3(BJ)": -0.84, "ωB97M-V": -0.94}, {"member": "CF₃COOH [trifluoroacetic acid]", "r²SCAN+rVV10": -0.53, "rev-vdW-DF2": -0.34, "optB88-vdW": -0.53, "HSE06-D3(BJ)": -0.42, "ωB97M-V": -0.48}, {"member": "EtOH [ethanol]", "r²SCAN+rVV10": -0.82, "rev-vdW-DF2": -0.63, "optB88-vdW": -0.91, "HSE06-D3(BJ)": -0.88, "ωB97M-V": -0.91}, {"member": "HBpin [pinacolborane]", "r²SCAN+rVV10": -0.47, "rev-vdW-DF2": -0.38, "optB88-vdW": -0.6, "HSE06-D3(BJ)": -0.54, "ωB97M-V": -0.51}, {"member": "HCOOH [formic acid]", "r²SCAN+rVV10": -0.96, "rev-vdW-DF2": -0.74, "optB88-vdW": -0.98, "HSE06-D3(BJ)": -1.0, "ωB97M-V": -1.0}, {"member": "Hacac [acetylacetone (enol)]", "r²SCAN+rVV10": -0.93, "rev-vdW-DF2": -0.81, "optB88-vdW": -1.05, "HSE06-D3(BJ)": -1.08, "ωB97M-V": -0.93}, {"member": "Hthd [2,2,6,6-tetramethyl-3,5-heptanedione (enol)]", "r²SCAN+rVV10": -0.62, "rev-vdW-DF2": -0.42, "optB88-vdW": -0.68, "HSE06-D3(BJ)": -0.71, "ωB97M-V": -0.74}, {"member": "IMe [1,3-dimethylimidazol-2-ylidene]", "r²SCAN+rVV10": -1.49, "rev-vdW-DF2": -1.26, "optB88-vdW": -1.42, "HSE06-D3(BJ)": -1.56, "ωB97M-V": -1.52}, {"member": "MeSO₃H [methanesulfonic acid]", "r²SCAN+rVV10": -0.63, "rev-vdW-DF2": -0.46, "optB88-vdW": -0.7, "HSE06-D3(BJ)": -0.71, "ωB97M-V": -0.68}, {"member": "OctPO₃H₂ [octylphosphonic acid]", "r²SCAN+rVV10": -0.52, "rev-vdW-DF2": -0.44, "optB88-vdW": -0.63, "HSE06-D3(BJ)": -0.58, "ωB97M-V": -0.56}, {"member": "PhCOOH [benzoic acid]", "r²SCAN+rVV10": -0.48, "rev-vdW-DF2": -0.36, "optB88-vdW": -0.57, "HSE06-D3(BJ)": -0.57, "ωB97M-V": -0.53}, {"member": "PhPO₃H₂ [phenylphosphonic acid]", "r²SCAN+rVV10": -1.12, "rev-vdW-DF2": -0.91, "optB88-vdW": -1.16, "HSE06-D3(BJ)": -1.22, "ωB97M-V": -1.26}, {"member": "Si(nBu)(OH)₃ [butyltrihydroxysilane]", "r²SCAN+rVV10": -1.06, "rev-vdW-DF2": -0.8, "optB88-vdW": -1.05, "HSE06-D3(BJ)": -0.99, "ωB97M-V": -1.07}, {"member": "Si(nPr)(OMe)₃ [trimethoxy(propyl)silane]", "r²SCAN+rVV10": -0.43, "rev-vdW-DF2": -0.34, "optB88-vdW": -0.51, "HSE06-D3(BJ)": -0.48, "ωB97M-V": -0.46}, {"member": "SiMe(NMe₂)₃ [tris(dimethylamino)(methyl)silane]", "r²SCAN+rVV10": -0.64, "rev-vdW-DF2": -0.49, "optB88-vdW": -0.73, "HSE06-D3(BJ)": -0.71}, {"member": "SiMe₂(C₂H₄CF₃)(NMe₂) [(dimethylamino)dimethyl(3,3,3-trifluoropropyl)silane]", "r²SCAN+rVV10": -0.55, "rev-vdW-DF2": -0.44, "optB88-vdW": -0.67, "HSE06-D3(BJ)": -0.55, "ωB97M-V": -0.54}, {"member": "SiMe₂(NMe₂)₂ [bis(dimethylamino)dimethylsilane]", "r²SCAN+rVV10": -0.91, "rev-vdW-DF2": -0.75, "optB88-vdW": -0.88, "HSE06-D3(BJ)": -0.84}, {"member": "SiMe₂(nBu)(NMe₂) [butyl(dimethylamino)dimethylsilane]", "r²SCAN+rVV10": -0.53, "rev-vdW-DF2": -0.46, "optB88-vdW": -0.68, "HSE06-D3(BJ)": -0.68, "ωB97M-V": -0.57}, {"member": "SiMe₂(nOct)(NMe₂) [(dimethylamino)dimethyl(octyl)silane]", "r²SCAN+rVV10": -0.67, "rev-vdW-DF2": -0.58, "optB88-vdW": -0.84, "HSE06-D3(BJ)": -0.8, "ωB97M-V": -0.73}, {"member": "SiMe₂(tBu)(NMe₂) [(tert-butyl)(dimethylamino)dimethylsilane]", "r²SCAN+rVV10": -0.62, "rev-vdW-DF2": -0.52, "optB88-vdW": -0.78, "HSE06-D3(BJ)": -0.75}, {"member": "SiMe₂Cl₂ [dichlorodimethylsilane]", "r²SCAN+rVV10": -0.44, "rev-vdW-DF2": -0.37, "optB88-vdW": -0.55, "HSE06-D3(BJ)": -0.57, "ωB97M-V": -0.47}, {"member": "SiMe₃(NEt₂) [(diethylamino)trimethylsilane]", "r²SCAN+rVV10": -0.47, "rev-vdW-DF2": -0.38, "optB88-vdW": -0.61, "HSE06-D3(BJ)": -0.61, "ωB97M-V": -0.52}, {"member": "SiMe₃(NHSiMe₃) [hexamethyldisilazane]", "r²SCAN+rVV10": -0.42, "rev-vdW-DF2": -0.33, "optB88-vdW": -0.54, "HSE06-D3(BJ)": -0.55, "ωB97M-V": -0.47}, {"member": "SiMe₃(NMe₂) [(dimethylamino)trimethylsilane]", "r²SCAN+rVV10": -0.44, "rev-vdW-DF2": -0.37, "optB88-vdW": -0.57, "HSE06-D3(BJ)": -0.59, "ωB97M-V": -0.48}, {"member": "SiPh(OMe)₃ [trimethoxy(phenyl)silane]", "r²SCAN+rVV10": -0.73, "rev-vdW-DF2": -0.4, "optB88-vdW": -0.66, "HSE06-D3(BJ)": -0.67, "ωB97M-V": -0.8}, {"member": "aniline", "r²SCAN+rVV10": -0.59, "rev-vdW-DF2": -0.5, "optB88-vdW": -0.71, "HSE06-D3(BJ)": -0.7, "ωB97M-V": -0.63}, {"member": "benzotriazole", "r²SCAN+rVV10": -1.12, "rev-vdW-DF2": -0.93, "optB88-vdW": -1.14, "HSE06-D3(BJ)": -1.2, "ωB97M-V": -1.04}, {"member": "nPrCOOH [butanoic acid]", "r²SCAN+rVV10": -0.79, "rev-vdW-DF2": -0.63, "optB88-vdW": -0.9, "HSE06-D3(BJ)": -0.86, "ωB97M-V": -0.86}, {"member": "phenol", "r²SCAN+rVV10": -0.49, "rev-vdW-DF2": -0.39, "optB88-vdW": -0.61, "HSE06-D3(BJ)": -0.62}, {"member": "pyridine", "r²SCAN+rVV10": -1.15, "rev-vdW-DF2": -0.97, "optB88-vdW": -1.17, "HSE06-D3(BJ)": -1.18, "ωB97M-V": -1.15}, {"member": "tBuCOOH [pivalic acid]", "r²SCAN+rVV10": -0.64, "rev-vdW-DF2": -0.49, "optB88-vdW": -0.73, "HSE06-D3(BJ)": -0.7, "ωB97M-V": -0.71}, {"member": "triazole [1,2,4-triazole]", "r²SCAN+rVV10": -1.09, "rev-vdW-DF2": -0.96, "optB88-vdW": -1.1, "HSE06-D3(BJ)": -1.15, "ωB97M-V": -1.06}]}, {"quantity": "the energy of the fastest reaction's top on the full layer, from the reactants, in eV", "methods_and_checks": ["Plane-wave PAW DFT on slabs in the DFT code. Learned potentials proposed the structures, r²SCAN+rVV10 converged them, and any other method is a single point on those. Energies have no zero-point terms. Each member has the fastest of its searched reactions, by transition-state theory at 250 °C and 10 Pa, so the sort can change along the series. A product can fall back until its by-product leaves, or until a further step uses it up, which is assumed to take a second. An H atom that splits off an arriving molecule on a metal is assumed not to return. The layer is one packing in a small periodic cell, on an ideal slab, and a missing molecule repeats in every cell. A real layer has a range of gaps, and boundaries and dirt, and can spread aside to make room. A co-reactant can also change it, as by hydrolysing a silane's remaining ligands. So these numbers don't say whether a real film grows. No barrier in a layer has been checked against a measurement. Forty cases on layers were searched again, from another seed and with twice the effort. In r²SCAN+rVV10, 76 bound states moved by 0.06 eV on average (5% of the binding), and three were lower by 0.2 to 0.9 eV. 126 reactions' tops moved by 0.15 eV (13% of their mean distance from the gas's level): 12 were lower by 0.2 to 1.3 eV, and 14 higher by 0.2 to 1.0. So the fastest rate at 250 °C moved over a hundredfold on 17 of 75 faces. Both searches share their potentials and their rules for sites, and can miss the same path. These are calculated steps on ideal slabs, and no forecast of whether or where a film grows, even where the methods agree. A rule that we built on such steps called 22 of 50 published cases of selective deposition rightly (44%), where always saying “no selectivity” gets 25."], "members": [{"member": "APTES [(3-aminopropyl)triethoxysilane]", "note": "O–H* + MoO₂Cl₂ → O–MoO₂Cl* + HCl.", "r²SCAN+rVV10": 0.03, "rev-vdW-DF2": 0.29, "optB88-vdW": 0.15, "HSE06-D3(BJ)": 0.06, "ωB97M-V": 0.02}, {"member": "AcOH [acetic acid]", "note": "O–H* + MoO₂Cl₂ → O–MoO₂Cl* + HCl.", "r²SCAN+rVV10": 0.55, "rev-vdW-DF2": 0.79, "optB88-vdW": 0.59, "HSE06-D3(BJ)": 0.68, "ωB97M-V": 0.6}, {"member": "BuPO₃H₂ [butylphosphonic acid]", "note": "[C₄H₉O₃P]H* + MoO₂Cl₂ → [C₄H₉O₃P]MoO₂Cl* + HCl, where the inhibitor's group is in square brackets.", "r²SCAN+rVV10": -0.43, "rev-vdW-DF2": -0.17, "optB88-vdW": -0.45, "HSE06-D3(BJ)": -0.37, "ωB97M-V": -0.48}, {"member": "CF₃COOH [trifluoroacetic acid]", "note": "O–H* + MoO₂Cl₂ → O–MoO₂Cl* + HCl.", "r²SCAN+rVV10": 0.85, "rev-vdW-DF2": 1.14, "optB88-vdW": 0.89, "HSE06-D3(BJ)": 1.14, "ωB97M-V": 0.96}, {"member": "EtOH [ethanol]", "note": "[C₂H₅O]* + MoO₂Cl₂ → Cl* + [C₂H₅O]MoO₂Cl, where the inhibitor's group is in square brackets.", "r²SCAN+rVV10": 0.54, "rev-vdW-DF2": 0.67, "optB88-vdW": 0.47, "HSE06-D3(BJ)": 0.57, "ωB97M-V": 0.52}, {"member": "HBpin [pinacolborane]", "note": "O–[C₆H₁₂BO₂]* + MoO₂Cl₂ → O–MoOCl₂(O[C₆H₁₂BO₂])*, where the inhibitor's group is in square brackets.", "r²SCAN+rVV10": 0.53, "rev-vdW-DF2": 0.72, "optB88-vdW": 0.46, "HSE06-D3(BJ)": 0.6, "ωB97M-V": 0.61}, {"member": "HCOOH [formic acid]", "note": "[CHO₂]* + MoO₂Cl₂ → Cl* + [CHO₂]MoO₂Cl, where the inhibitor's group is in square brackets.", "r²SCAN+rVV10": 0.81, "rev-vdW-DF2": 1.03, "optB88-vdW": 0.81, "HSE06-D3(BJ)": 0.94, "ωB97M-V": 0.82}, {"member": "Hacac [acetylacetone (enol)]", "note": "O–H* + MoO₂Cl₂ → O–MoO₂Cl* + HCl.", "r²SCAN+rVV10": -0.33, "rev-vdW-DF2": -0.16, "optB88-vdW": -0.33, "HSE06-D3(BJ)": -0.31, "ωB97M-V": -0.23}, {"member": "Hthd [2,2,6,6-tetramethyl-3,5-heptanedione (enol)]", "note": "O–H* + MoO₂Cl₂ → O–MoO₂Cl* + HCl.", "r²SCAN+rVV10": 0.18, "rev-vdW-DF2": 0.38, "optB88-vdW": 0.13, "HSE06-D3(BJ)": 0.16, "ωB97M-V": 0.16}, {"member": "IMe [1,3-dimethylimidazol-2-ylidene]", "note": "O–H* + MoO₂Cl₂ → O–MoO₂Cl* + HCl. Somewhere on its path other bonds changed too, or an inhibitor was pushed up.", "r²SCAN+rVV10": -0.23, "rev-vdW-DF2": -0.04, "optB88-vdW": -0.28, "HSE06-D3(BJ)": -0.28, "ωB97M-V": -0.18}, {"member": "MeSO₃H [methanesulfonic acid]", "note": "[CH₃O₃S]* + MoO₂Cl₂ → Cl* + [CH₃O₃S]MoO₂Cl, where the inhibitor's group is in square brackets.", "r²SCAN+rVV10": 0.89, "rev-vdW-DF2": 1.04, "optB88-vdW": 0.85, "HSE06-D3(BJ)": 0.91, "ωB97M-V": 0.81}, {"member": "OctPO₃H₂ [octylphosphonic acid]", "note": "[C₈H₁₇O₃P]H* + MoO₂Cl₂ → [C₈H₁₇O₃P]MoO₂Cl* + HCl, where the inhibitor's group is in square brackets. Somewhere on its path other bonds changed too, or an inhibitor was pushed up.", "r²SCAN+rVV10": 0.29, "rev-vdW-DF2": 0.58, "optB88-vdW": 0.32, "HSE06-D3(BJ)": 0.34, "ωB97M-V": 0.26}, {"member": "PhCOOH [benzoic acid]", "note": "[C₇H₅O₂]* + MoO₂Cl₂ → Cl* + [C₇H₅O₂]MoO₂Cl, where the inhibitor's group is in square brackets. Its top is a constrained structure, and no saddle. Somewhere on its path other bonds changed too, or an inhibitor was pushed up.", "r²SCAN+rVV10": 0.91, "rev-vdW-DF2": 1.16, "optB88-vdW": 0.96, "HSE06-D3(BJ)": 1.01, "ωB97M-V": 0.82}, {"member": "PhPO₃H₂ [phenylphosphonic acid]", "note": "[C₆H₅O₃P]H* + MoO₂Cl₂ → [C₆H₅O₃P]MoO₂Cl* + HCl, where the inhibitor's group is in square brackets.", "r²SCAN+rVV10": 0.04, "rev-vdW-DF2": 0.18, "optB88-vdW": -0.06, "HSE06-D3(BJ)": 0.05, "ωB97M-V": -0.04}, {"member": "Si(nBu)(OH)₃ [butyltrihydroxysilane]", "note": "[C₄H₁₀O₂Si]H* + MoO₂Cl₂ → [C₄H₁₀O₂Si]MoO₂Cl* + HCl, where the inhibitor's group is in square brackets.", "r²SCAN+rVV10": -0.31, "rev-vdW-DF2": -0.07, "optB88-vdW": -0.34, "HSE06-D3(BJ)": -0.21, "ωB97M-V": -0.25}, {"member": "Si(nPr)(OMe)₃ [trimethoxy(propyl)silane]", "note": "O–H* + MoO₂Cl₂ → O–MoO₂Cl* + HCl.", "r²SCAN+rVV10": 0.9, "rev-vdW-DF2": 1.21, "optB88-vdW": 0.95, "HSE06-D3(BJ)": 1.02, "ωB97M-V": 0.79}, {"member": "SiMe(NMe₂)₃ [tris(dimethylamino)(methyl)silane]", "note": "O–H* + MoO₂Cl₂ → O–MoO₂Cl* + HCl.", "r²SCAN+rVV10": 0.01, "rev-vdW-DF2": 0.18, "optB88-vdW": -0.04, "HSE06-D3(BJ)": -0.01}, {"member": "SiMe₂(C₂H₄CF₃)(NMe₂) [(dimethylamino)dimethyl(3,3,3-trifluoropropyl)silane]", "note": "O–H* + MoO₂Cl₂ → O–MoO₂Cl* + HCl.", "r²SCAN+rVV10": 0.31, "rev-vdW-DF2": 0.5, "optB88-vdW": 0.22, "HSE06-D3(BJ)": 0.32, "ωB97M-V": 0.3}, {"member": "SiMe₂(NMe₂)₂ [bis(dimethylamino)dimethylsilane]", "note": "O–H* + MoO₂Cl₂ → O–MoO₂Cl* + HCl.", "r²SCAN+rVV10": -0.05, "rev-vdW-DF2": 0.18, "optB88-vdW": -0.02, "HSE06-D3(BJ)": 0.05}, {"member": "SiMe₂(nBu)(NMe₂) [butyl(dimethylamino)dimethylsilane]", "note": "O–H* + MoO₂Cl₂ → O–MoO₂Cl* + HCl.", "r²SCAN+rVV10": 0.44, "rev-vdW-DF2": 0.56, "optB88-vdW": 0.36, "HSE06-D3(BJ)": 0.37, "ωB97M-V": 0.47}, {"member": "SiMe₂(nOct)(NMe₂) [(dimethylamino)dimethyl(octyl)silane]", "note": "O–H* + MoO₂Cl₂ → O–MoO₂Cl* + HCl.", "r²SCAN+rVV10": 1.37, "rev-vdW-DF2": 1.74, "optB88-vdW": 1.54, "HSE06-D3(BJ)": 1.42, "ωB97M-V": 1.34}, {"member": "SiMe₂(tBu)(NMe₂) [(tert-butyl)(dimethylamino)dimethylsilane]", "note": "O–H* + MoO₂Cl₂ → O–MoO₂Cl* + HCl.", "r²SCAN+rVV10": 0.3, "rev-vdW-DF2": 0.48, "optB88-vdW": 0.21, "HSE06-D3(BJ)": 0.33}, {"member": "SiMe₂Cl₂ [dichlorodimethylsilane]", "note": "O–H* + MoO₂Cl₂ → O–MoO₂Cl* + HCl.", "r²SCAN+rVV10": 0.45, "rev-vdW-DF2": 0.57, "optB88-vdW": 0.38, "HSE06-D3(BJ)": 0.42, "ωB97M-V": 0.47}, {"member": "SiMe₃(NEt₂) [(diethylamino)trimethylsilane]", "note": "O–H* + MoO₂Cl₂ → O–MoO₂Cl* + HCl.", "r²SCAN+rVV10": 0.72, "rev-vdW-DF2": 0.99, "optB88-vdW": 0.71, "HSE06-D3(BJ)": 0.7, "ωB97M-V": 0.68}, {"member": "SiMe₃(NHSiMe₃) [hexamethyldisilazane]", "note": "O–H* + MoO₂Cl₂ → O–MoO₂Cl* + HCl.", "r²SCAN+rVV10": 0.72, "rev-vdW-DF2": 0.99, "optB88-vdW": 0.72, "HSE06-D3(BJ)": 0.7, "ωB97M-V": 0.68}, {"member": "SiMe₃(NMe₂) [(dimethylamino)trimethylsilane]", "note": "O–H* + MoO₂Cl₂ → O–MoO₂Cl* + HCl.", "r²SCAN+rVV10": 0.72, "rev-vdW-DF2": 0.99, "optB88-vdW": 0.72, "HSE06-D3(BJ)": 0.7, "ωB97M-V": 0.68}, {"member": "SiPh(OMe)₃ [trimethoxy(phenyl)silane]", "note": "O–H* + MoO₂Cl₂ → O–MoO₂Cl* + HCl.", "r²SCAN+rVV10": -0.23, "rev-vdW-DF2": 0.06, "optB88-vdW": -0.2, "HSE06-D3(BJ)": -0.12, "ωB97M-V": -0.23}, {"member": "aniline", "note": "O–H* + MoO₂Cl₂ → O–MoO₂Cl* + HCl.", "r²SCAN+rVV10": 1.05, "rev-vdW-DF2": 1.27, "optB88-vdW": 1.05, "HSE06-D3(BJ)": 1.12, "ωB97M-V": 1.02}, {"member": "benzotriazole", "note": "O–H* + MoO₂Cl₂ → O–MoO₂Cl* + HCl.", "r²SCAN+rVV10": 0.25, "rev-vdW-DF2": 0.39, "optB88-vdW": 0.21, "HSE06-D3(BJ)": 0.2, "ωB97M-V": 0.34}, {"member": "nPrCOOH [butanoic acid]", "note": "O–H* + MoO₂Cl₂ → O–MoO₂Cl* + HCl.", "r²SCAN+rVV10": 0.8, "rev-vdW-DF2": 1.01, "optB88-vdW": 0.76, "HSE06-D3(BJ)": 0.87, "ωB97M-V": 0.76}, {"member": "phenol", "note": "[C₆H₅O]* + MoO₂Cl₂ → Cl* + [C₆H₅O]MoO₂Cl, where the inhibitor's group is in square brackets.", "r²SCAN+rVV10": 1.54, "rev-vdW-DF2": 1.74, "optB88-vdW": 1.53, "HSE06-D3(BJ)": 1.6}, {"member": "pyridine", "note": "O–H* + MoO₂Cl₂ → O–MoO₂Cl* + HCl.", "r²SCAN+rVV10": -0.17, "rev-vdW-DF2": -0.07, "optB88-vdW": -0.24, "HSE06-D3(BJ)": -0.23, "ωB97M-V": -0.06}, {"member": "tBuCOOH [pivalic acid]", "note": "O–H* + MoO₂Cl₂ → O–MoO₂Cl* + HCl.", "r²SCAN+rVV10": 0.05, "rev-vdW-DF2": 0.25, "optB88-vdW": -0.03, "HSE06-D3(BJ)": 0.02, "ωB97M-V": 0.02}, {"member": "triazole [1,2,4-triazole]", "note": "[C₂H₂N₃]* + MoO₂Cl₂ → Cl* + [C₂H₂N₃]MoO₂Cl, where the inhibitor's group is in square brackets. Its top is a constrained structure, and no saddle.", "r²SCAN+rVV10": 0.68, "rev-vdW-DF2": 0.75, "optB88-vdW": 0.58, "HSE06-D3(BJ)": 0.6, "ωB97M-V": 0.68}]}, {"quantity": "the whole precursor's adsorption energy on the layer with one molecule missing, in eV", "methods_and_checks": ["Plane-wave PAW DFT on slabs in the DFT code. Learned potentials proposed the structures, r²SCAN+rVV10 converged them, and any other method is a single point on those. Energies have no zero-point terms. Each member has the fastest of its searched reactions, by transition-state theory at 250 °C and 10 Pa, so the sort can change along the series. A product can fall back until its by-product leaves, or until a further step uses it up, which is assumed to take a second. An H atom that splits off an arriving molecule on a metal is assumed not to return. The layer is one packing in a small periodic cell, on an ideal slab, and a missing molecule repeats in every cell. A real layer has a range of gaps, and boundaries and dirt, and can spread aside to make room. A co-reactant can also change it, as by hydrolysing a silane's remaining ligands. So these numbers don't say whether a real film grows. No barrier in a layer has been checked against a measurement. Forty cases on layers were searched again, from another seed and with twice the effort. In r²SCAN+rVV10, 76 bound states moved by 0.06 eV on average (5% of the binding), and three were lower by 0.2 to 0.9 eV. 126 reactions' tops moved by 0.15 eV (13% of their mean distance from the gas's level): 12 were lower by 0.2 to 1.3 eV, and 14 higher by 0.2 to 1.0. So the fastest rate at 250 °C moved over a hundredfold on 17 of 75 faces. Both searches share their potentials and their rules for sites, and can miss the same path. These are calculated steps on ideal slabs, and no forecast of whether or where a film grows, even where the methods agree. A rule that we built on such steps called 22 of 50 published cases of selective deposition rightly (44%), where always saying “no selectivity” gets 25."], "members": [{"member": "APTES [(3-aminopropyl)triethoxysilane]", "r²SCAN+rVV10": -1.23, "rev-vdW-DF2": -0.93, "optB88-vdW": -1.22, "HSE06-D3(BJ)": -1.23, "ωB97M-V": -1.29}, {"member": "AcOH [acetic acid]", "r²SCAN+rVV10": -0.84, "rev-vdW-DF2": -0.63, "optB88-vdW": -0.84, "HSE06-D3(BJ)": -0.86, "ωB97M-V": -0.86}, {"member": "BuPO₃H₂ [butylphosphonic acid]", "r²SCAN+rVV10": -1.24, "rev-vdW-DF2": -1.09, "optB88-vdW": -1.33, "HSE06-D3(BJ)": -1.42, "ωB97M-V": -1.26}, {"member": "CF₃COOH [trifluoroacetic acid]", "r²SCAN+rVV10": -0.73, "rev-vdW-DF2": -0.56, "optB88-vdW": -0.8, "HSE06-D3(BJ)": -0.77, "ωB97M-V": -0.76}, {"member": "EtOH [ethanol]", "r²SCAN+rVV10": -0.85, "rev-vdW-DF2": -0.69, "optB88-vdW": -0.92, "HSE06-D3(BJ)": -0.92, "ωB97M-V": -0.91}, {"member": "HBpin [pinacolborane]", "r²SCAN+rVV10": -0.64, "rev-vdW-DF2": -0.51, "optB88-vdW": -0.78, "HSE06-D3(BJ)": -0.77}, {"member": "HCOOH [formic acid]", "r²SCAN+rVV10": -1.03, "rev-vdW-DF2": -0.86, "optB88-vdW": -1.07, "HSE06-D3(BJ)": -1.12, "ωB97M-V": -1.06}, {"member": "Hthd [2,2,6,6-tetramethyl-3,5-heptanedione (enol)]", "r²SCAN+rVV10": -0.97, "rev-vdW-DF2": -0.78, "optB88-vdW": -0.96, "HSE06-D3(BJ)": -1.0, "ωB97M-V": -0.98}, {"member": "MeSO₃H [methanesulfonic acid]", "r²SCAN+rVV10": -0.71, "rev-vdW-DF2": -0.59, "optB88-vdW": -0.83, "HSE06-D3(BJ)": -0.83, "ωB97M-V": -0.74}, {"member": "OctPO₃H₂ [octylphosphonic acid]", "r²SCAN+rVV10": -0.42, "rev-vdW-DF2": -0.33, "optB88-vdW": -0.52, "HSE06-D3(BJ)": -0.47, "ωB97M-V": -0.44}, {"member": "PhCOOH [benzoic acid]", "r²SCAN+rVV10": -0.95, "rev-vdW-DF2": -0.79, "optB88-vdW": -1.06, "HSE06-D3(BJ)": -1.07, "ωB97M-V": -0.97}, {"member": "PhPO₃H₂ [phenylphosphonic acid]", "r²SCAN+rVV10": -1.38, "rev-vdW-DF2": -1.17, "optB88-vdW": -1.42, "HSE06-D3(BJ)": -1.53, "ωB97M-V": -1.48}, {"member": "Si(nBu)(OH)₃ [butyltrihydroxysilane]", "r²SCAN+rVV10": -1.05, "rev-vdW-DF2": -0.76, "optB88-vdW": -1.04, "HSE06-D3(BJ)": -1.03, "ωB97M-V": -1.05}, {"member": "Si(nPr)(OMe)₃ [trimethoxy(propyl)silane]", "r²SCAN+rVV10": -0.84, "rev-vdW-DF2": -0.66, "optB88-vdW": -0.93, "HSE06-D3(BJ)": -0.88, "ωB97M-V": -0.86}, {"member": "SiMe(NMe₂)₃ [tris(dimethylamino)(methyl)silane]", "r²SCAN+rVV10": -0.91, "rev-vdW-DF2": -0.67, "optB88-vdW": -0.9, "HSE06-D3(BJ)": -0.97}, {"member": "SiMe₂(C₂H₄CF₃)(NMe₂) [(dimethylamino)dimethyl(3,3,3-trifluoropropyl)silane]", "r²SCAN+rVV10": -0.78, "rev-vdW-DF2": -0.62, "optB88-vdW": -0.86, "HSE06-D3(BJ)": -0.87, "ωB97M-V": -0.79}, {"member": "SiMe₂(NMe₂)₂ [bis(dimethylamino)dimethylsilane]", "note": "The full layer's own pose binds less well without the missing molecule.", "r²SCAN+rVV10": -0.7, "rev-vdW-DF2": -0.56, "optB88-vdW": -0.7, "HSE06-D3(BJ)": -0.7}, {"member": "SiMe₂(nBu)(NMe₂) [butyl(dimethylamino)dimethylsilane]", "r²SCAN+rVV10": -0.69, "rev-vdW-DF2": -0.53, "optB88-vdW": -0.74, "HSE06-D3(BJ)": -0.79, "ωB97M-V": -0.67}, {"member": "SiMe₂(nOct)(NMe₂) [(dimethylamino)dimethyl(octyl)silane]", "r²SCAN+rVV10": -0.62, "rev-vdW-DF2": -0.49, "optB88-vdW": -0.73, "HSE06-D3(BJ)": -0.77, "ωB97M-V": -0.68}, {"member": "SiMe₂(tBu)(NMe₂) [(tert-butyl)(dimethylamino)dimethylsilane]", "r²SCAN+rVV10": -0.71, "rev-vdW-DF2": -0.56, "optB88-vdW": -0.84, "HSE06-D3(BJ)": -0.84, "ωB97M-V": -0.76}, {"member": "SiMe₂Cl₂ [dichlorodimethylsilane]", "r²SCAN+rVV10": -0.71, "rev-vdW-DF2": -0.51, "optB88-vdW": -0.76, "HSE06-D3(BJ)": -0.81, "ωB97M-V": -0.72}, {"member": "SiMe₃(NEt₂) [(diethylamino)trimethylsilane]", "r²SCAN+rVV10": -0.56, "rev-vdW-DF2": -0.41, "optB88-vdW": -0.62, "HSE06-D3(BJ)": -0.63, "ωB97M-V": -0.61}, {"member": "SiMe₃(NHSiMe₃) [hexamethyldisilazane]", "r²SCAN+rVV10": -0.52, "rev-vdW-DF2": -0.45, "optB88-vdW": -0.67, "HSE06-D3(BJ)": -0.67, "ωB97M-V": -0.55}, {"member": "SiMe₃(NMe₂) [(dimethylamino)trimethylsilane]", "r²SCAN+rVV10": -0.51, "rev-vdW-DF2": -0.35, "optB88-vdW": -0.53, "HSE06-D3(BJ)": -0.57, "ωB97M-V": -0.51}, {"member": "SiPh(OMe)₃ [trimethoxy(phenyl)silane]", "r²SCAN+rVV10": -0.96, "rev-vdW-DF2": -0.8, "optB88-vdW": -1.07, "HSE06-D3(BJ)": -1.1, "ωB97M-V": -1.02}, {"member": "aniline", "r²SCAN+rVV10": -0.75, "rev-vdW-DF2": -0.58, "optB88-vdW": -0.81, "HSE06-D3(BJ)": -0.8}, {"member": "benzotriazole", "note": "The full layer's own pose binds less well without the missing molecule.", "r²SCAN+rVV10": -0.85, "rev-vdW-DF2": -0.6, "optB88-vdW": -0.79, "HSE06-D3(BJ)": -0.82, "ωB97M-V": -0.93}, {"member": "nPrCOOH [butanoic acid]", "r²SCAN+rVV10": -0.77, "rev-vdW-DF2": -0.64, "optB88-vdW": -0.84, "HSE06-D3(BJ)": -0.8, "ωB97M-V": -0.79}, {"member": "phenol", "r²SCAN+rVV10": -0.58, "rev-vdW-DF2": -0.43, "optB88-vdW": -0.66, "HSE06-D3(BJ)": -0.66, "ωB97M-V": -0.6}, {"member": "pyridine", "r²SCAN+rVV10": -1.1, "rev-vdW-DF2": -0.97, "optB88-vdW": -1.21, "HSE06-D3(BJ)": -1.16, "ωB97M-V": -1.1}, {"member": "tBuCOOH [pivalic acid]", "r²SCAN+rVV10": -0.66, "rev-vdW-DF2": -0.46, "optB88-vdW": -0.74, "HSE06-D3(BJ)": -0.81, "ωB97M-V": -0.71}, {"member": "triazole [1,2,4-triazole]", "r²SCAN+rVV10": -1.09, "rev-vdW-DF2": -0.92, "optB88-vdW": -1.09, "HSE06-D3(BJ)": -1.1, "ωB97M-V": -1.15}], "agreement": {"margin": 0.1, "all methods": {"on_each_member's_sign": {"agree": 32, "disagree": 0}, "on_each_pair's_order": {"agree": 308, "disagree": 0, "too_close_to_tell": 188}}, "rev-vdW-DF2 against r²SCAN+rVV10": {"on_each_member's_sign": {"agree": 32, "disagree": 0}, "on_each_pair's_order": {"agree": 340, "disagree": 0, "too_close_to_tell": 156}, "mean_difference": 0.17, "mean_absolute_difference_as_percent_of_the_mean_size": 20.7, "mean_absolute_difference_in_changes_between_members_as_percent_of_their_mean_size": 20.5}, "optB88-vdW against r²SCAN+rVV10": {"on_each_member's_sign": {"agree": 32, "disagree": 0}, "on_each_pair's_order": {"agree": 333, "disagree": 0, "too_close_to_tell": 163}, "mean_difference": -0.0603, "mean_absolute_difference_as_percent_of_the_mean_size": 8.1, "mean_absolute_difference_in_changes_between_members_as_percent_of_their_mean_size": 23.1}, "HSE06-D3(BJ) against r²SCAN+rVV10": {"on_each_member's_sign": {"agree": 32, "disagree": 0}, "on_each_pair's_order": {"agree": 335, "disagree": 0, "too_close_to_tell": 161}, "mean_difference": -0.0756, "mean_absolute_difference_as_percent_of_the_mean_size": 9.6, "mean_absolute_difference_in_changes_between_members_as_percent_of_their_mean_size": 24.9}, "ωB97M-V against r²SCAN+rVV10": {"on_each_member's_sign": {"agree": 28, "disagree": 0}, "on_each_pair's_order": {"agree": 289, "disagree": 0, "too_close_to_tell": 89}, "mean_difference": -0.0321, "mean_absolute_difference_as_percent_of_the_mean_size": 4.0, "mean_absolute_difference_in_changes_between_members_as_percent_of_their_mean_size": 11.1}}}, {"quantity": "the energy of the fastest reaction's top on the layer with one molecule missing, from the reactants, in eV", "methods_and_checks": ["Plane-wave PAW DFT on slabs in the DFT code. Learned potentials proposed the structures, r²SCAN+rVV10 converged them, and any other method is a single point on those. Energies have no zero-point terms. Each member has the fastest of its searched reactions, by transition-state theory at 250 °C and 10 Pa, so the sort can change along the series. A product can fall back until its by-product leaves, or until a further step uses it up, which is assumed to take a second. An H atom that splits off an arriving molecule on a metal is assumed not to return. The layer is one packing in a small periodic cell, on an ideal slab, and a missing molecule repeats in every cell. A real layer has a range of gaps, and boundaries and dirt, and can spread aside to make room. A co-reactant can also change it, as by hydrolysing a silane's remaining ligands. So these numbers don't say whether a real film grows. No barrier in a layer has been checked against a measurement. Forty cases on layers were searched again, from another seed and with twice the effort. In r²SCAN+rVV10, 76 bound states moved by 0.06 eV on average (5% of the binding), and three were lower by 0.2 to 0.9 eV. 126 reactions' tops moved by 0.15 eV (13% of their mean distance from the gas's level): 12 were lower by 0.2 to 1.3 eV, and 14 higher by 0.2 to 1.0. So the fastest rate at 250 °C moved over a hundredfold on 17 of 75 faces. Both searches share their potentials and their rules for sites, and can miss the same path. These are calculated steps on ideal slabs, and no forecast of whether or where a film grows, even where the methods agree. A rule that we built on such steps called 22 of 50 published cases of selective deposition rightly (44%), where always saying “no selectivity” gets 25."], "members": [{"member": "APTES [(3-aminopropyl)triethoxysilane]", "note": "O–H* + MoO₂Cl₂ → O–MoO₂Cl* + HCl.", "r²SCAN+rVV10": -0.03, "rev-vdW-DF2": 0.24, "optB88-vdW": 0.04, "HSE06-D3(BJ)": 0.04, "ωB97M-V": 0.0}, {"member": "AcOH [acetic acid]", "note": "O–H* + MoO₂Cl₂ → O–MoO₂Cl* + HCl.", "r²SCAN+rVV10": -0.1, "rev-vdW-DF2": 0.1, "optB88-vdW": -0.08, "HSE06-D3(BJ)": -0.05, "ωB97M-V": 0.0}, {"member": "BuPO₃H₂ [butylphosphonic acid]", "note": "[C₄H₉O₃P]H* + MoO₂Cl₂ → [C₄H₉O₃P]MoO₂Cl* + HCl, where the inhibitor's group is in square brackets. It's taken to have no barrier, which DFT didn't test."}, {"member": "CF₃COOH [trifluoroacetic acid]", "note": "O–H* + MoO₂Cl₂ → O–MoO₂Cl* + HCl.", "r²SCAN+rVV10": 0.26, "rev-vdW-DF2": 0.55, "optB88-vdW": 0.3, "HSE06-D3(BJ)": 0.32, "ωB97M-V": 0.34}, {"member": "EtOH [ethanol]", "note": "O–H* + MoO₂Cl₂ → O–MoO₂Cl* + HCl.", "r²SCAN+rVV10": -0.04, "rev-vdW-DF2": 0.12, "optB88-vdW": -0.04, "HSE06-D3(BJ)": 0.0, "ωB97M-V": 0.01}, {"member": "HBpin [pinacolborane]", "note": "O–H* + MoO₂Cl₂ → O–MoO₂Cl* + HCl.", "r²SCAN+rVV10": 0.02, "rev-vdW-DF2": 0.2, "optB88-vdW": -0.05, "HSE06-D3(BJ)": 0.04}, {"member": "HCOOH [formic acid]", "note": "O–H* + MoO₂Cl₂ → O–MoO₂Cl* + HCl.", "r²SCAN+rVV10": 0.18, "rev-vdW-DF2": 0.44, "optB88-vdW": 0.28, "HSE06-D3(BJ)": 0.37, "ωB97M-V": 0.27}, {"member": "Hthd [2,2,6,6-tetramethyl-3,5-heptanedione (enol)]", "note": "O–H* + MoO₂Cl₂ → O–MoO₂Cl* + HCl.", "r²SCAN+rVV10": -0.41, "rev-vdW-DF2": -0.21, "optB88-vdW": -0.4, "HSE06-D3(BJ)": -0.39, "ωB97M-V": -0.31}, {"member": "MeSO₃H [methanesulfonic acid]", "note": "O–H* + MoO₂Cl₂ → O–MoO₂Cl* + HCl.", "r²SCAN+rVV10": 0.23, "rev-vdW-DF2": 0.49, "optB88-vdW": 0.22, "HSE06-D3(BJ)": 0.25, "ωB97M-V": 0.19}, {"member": "OctPO₃H₂ [octylphosphonic acid]", "note": "O–H* + MoO₂Cl₂ → O–MoO₂Cl* + HCl. Its top is a constrained structure, and no saddle. Somewhere on its path other bonds changed too, or an inhibitor was pushed up.", "r²SCAN+rVV10": -0.25, "rev-vdW-DF2": -0.13, "optB88-vdW": -0.26, "HSE06-D3(BJ)": -0.26, "ωB97M-V": -0.19}, {"member": "PhCOOH [benzoic acid]", "note": "O–H* + MoO₂Cl₂ → O–MoO₂Cl* + HCl.", "r²SCAN+rVV10": 0.04, "rev-vdW-DF2": 0.24, "optB88-vdW": 0.04, "HSE06-D3(BJ)": 0.07, "ωB97M-V": 0.05}, {"member": "PhPO₃H₂ [phenylphosphonic acid]", "note": "[C₆H₅O₃P]H* + MoO₂Cl₂ → [C₆H₅O₃P]MoO₂Cl* + HCl, where the inhibitor's group is in square brackets.", "r²SCAN+rVV10": -0.39, "rev-vdW-DF2": -0.23, "optB88-vdW": -0.5, "HSE06-D3(BJ)": -0.46, "ωB97M-V": -0.41}, {"member": "Si(nBu)(OH)₃ [butyltrihydroxysilane]", "note": "O–H* + MoO₂Cl₂ → O–MoO₂Cl* + HCl.", "r²SCAN+rVV10": -0.57, "rev-vdW-DF2": -0.34, "optB88-vdW": -0.6, "HSE06-D3(BJ)": -0.58, "ωB97M-V": -0.47}, {"member": "Si(nPr)(OMe)₃ [trimethoxy(propyl)silane]", "note": "O–H* + MoO₂Cl₂ → O–MoO₂Cl* + HCl.", "r²SCAN+rVV10": 0.02, "rev-vdW-DF2": 0.22, "optB88-vdW": -0.07, "HSE06-D3(BJ)": 0.01, "ωB97M-V": 0.05}, {"member": "SiMe(NMe₂)₃ [tris(dimethylamino)(methyl)silane]", "note": "O–H* + MoO₂Cl₂ → O–MoO₂Cl* + HCl.", "r²SCAN+rVV10": -0.18, "rev-vdW-DF2": 0.03, "optB88-vdW": -0.18, "HSE06-D3(BJ)": -0.2}, {"member": "SiMe₂(C₂H₄CF₃)(NMe₂) [(dimethylamino)dimethyl(3,3,3-trifluoropropyl)silane]", "note": "O–H* + MoO₂Cl₂ → O–MoO₂Cl* + HCl.", "r²SCAN+rVV10": 0.03, "rev-vdW-DF2": 0.22, "optB88-vdW": 0.03, "HSE06-D3(BJ)": 0.04, "ωB97M-V": 0.16}, {"member": "SiMe₂(NMe₂)₂ [bis(dimethylamino)dimethylsilane]", "note": "O–H* + MoO₂Cl₂ → O–MoO₂Cl* + HCl.", "r²SCAN+rVV10": 0.05, "rev-vdW-DF2": 0.28, "optB88-vdW": 0.09, "HSE06-D3(BJ)": 0.11}, {"member": "SiMe₂(nBu)(NMe₂) [butyl(dimethylamino)dimethylsilane]", "note": "O–H* + MoO₂Cl₂ → O–MoO₂Cl* + HCl.", "r²SCAN+rVV10": 0.04, "rev-vdW-DF2": 0.19, "optB88-vdW": 0.0, "HSE06-D3(BJ)": 0.01, "ωB97M-V": 0.15}, {"member": "SiMe₂(nOct)(NMe₂) [(dimethylamino)dimethyl(octyl)silane]", "note": "O–H* + MoO₂Cl₂ → O–MoO₂Cl* + HCl.", "r²SCAN+rVV10": 0.29, "rev-vdW-DF2": 0.42, "optB88-vdW": 0.24, "HSE06-D3(BJ)": 0.22, "ωB97M-V": 0.37}, {"member": "SiMe₂(tBu)(NMe₂) [(tert-butyl)(dimethylamino)dimethylsilane]", "note": "O–H* + MoO₂Cl₂ → O–MoO₂Cl* + HCl.", "r²SCAN+rVV10": 0.05, "rev-vdW-DF2": 0.24, "optB88-vdW": -0.01, "HSE06-D3(BJ)": 0.0, "ωB97M-V": 0.11}, {"member": "SiMe₂Cl₂ [dichlorodimethylsilane]", "note": "O–H* + MoO₂Cl₂ → O–MoO₂Cl* + HCl.", "r²SCAN+rVV10": 0.22, "rev-vdW-DF2": 0.37, "optB88-vdW": 0.14, "HSE06-D3(BJ)": 0.15, "ωB97M-V": 0.29}, {"member": "SiMe₃(NEt₂) [(diethylamino)trimethylsilane]", "note": "O–H* + MoO₂Cl₂ → O–MoO₂Cl* + HCl.", "r²SCAN+rVV10": 0.22, "rev-vdW-DF2": 0.34, "optB88-vdW": 0.14, "HSE06-D3(BJ)": 0.2, "ωB97M-V": 0.31}, {"member": "SiMe₃(NHSiMe₃) [hexamethyldisilazane]", "note": "O–H* + MoO₂Cl₂ → O–MoO₂Cl* + HCl.", "r²SCAN+rVV10": 0.22, "rev-vdW-DF2": 0.34, "optB88-vdW": 0.14, "HSE06-D3(BJ)": 0.2, "ωB97M-V": 0.31}, {"member": "SiMe₃(NMe₂) [(dimethylamino)trimethylsilane]", "note": "O–H* + MoO₂Cl₂ → O–MoO₂Cl* + HCl.", "r²SCAN+rVV10": 0.29, "rev-vdW-DF2": 0.39, "optB88-vdW": 0.21, "HSE06-D3(BJ)": 0.24, "ωB97M-V": 0.36}, {"member": "SiPh(OMe)₃ [trimethoxy(phenyl)silane]", "note": "O–H* + MoO₂Cl₂ → O–MoO₂Cl* + HCl.", "r²SCAN+rVV10": -0.17, "rev-vdW-DF2": 0.0, "optB88-vdW": -0.2, "HSE06-D3(BJ)": -0.13, "ωB97M-V": -0.14}, {"member": "aniline", "note": "O–H* + MoO₂Cl₂ → O–MoO₂Cl* + HCl.", "r²SCAN+rVV10": 0.23, "rev-vdW-DF2": 0.36, "optB88-vdW": 0.14, "HSE06-D3(BJ)": 0.19}, {"member": "benzotriazole", "note": "O–H* + MoO₂Cl₂ → O–MoO₂Cl* + HCl.", "r²SCAN+rVV10": 0.23, "rev-vdW-DF2": 0.32, "optB88-vdW": 0.18, "HSE06-D3(BJ)": 0.2, "ωB97M-V": 0.37}, {"member": "nPrCOOH [butanoic acid]", "note": "O–H* + MoO₂Cl₂ → O–MoO₂Cl* + HCl.", "r²SCAN+rVV10": -0.37, "rev-vdW-DF2": -0.13, "optB88-vdW": -0.34, "HSE06-D3(BJ)": -0.28, "ωB97M-V": -0.31}, {"member": "phenol", "note": "O–H* + MoO₂Cl₂ → O–MoO₂Cl* + HCl.", "r²SCAN+rVV10": 0.94, "rev-vdW-DF2": 1.11, "optB88-vdW": 0.87, "HSE06-D3(BJ)": 0.99, "ωB97M-V": 0.91}, {"member": "pyridine", "note": "O–H* + MoO₂Cl₂ → O–MoO₂Cl* + HCl.", "r²SCAN+rVV10": -0.21, "rev-vdW-DF2": -0.05, "optB88-vdW": -0.25, "HSE06-D3(BJ)": -0.27, "ωB97M-V": -0.15}, {"member": "tBuCOOH [pivalic acid]", "note": "O–H* + MoO₂Cl₂ → O–MoO₂Cl* + HCl.", "r²SCAN+rVV10": 0.02, "rev-vdW-DF2": 0.25, "optB88-vdW": -0.01, "HSE06-D3(BJ)": 0.0, "ωB97M-V": 0.04}, {"member": "triazole [1,2,4-triazole]", "note": "O–H* + MoO₂Cl₂ → O–MoO₂Cl* + HCl.", "r²SCAN+rVV10": -0.18, "rev-vdW-DF2": -0.03, "optB88-vdW": -0.22, "HSE06-D3(BJ)": -0.19, "ωB97M-V": -0.13}], "agreement": {"margin": 0.1, "all methods": {"on_each_member's_sign": {"agree": 16, "disagree": 0, "too_close_to_tell": 15}, "on_each_pair's_order": {"agree": 316, "disagree": 5, "too_close_to_tell": 144}}, "rev-vdW-DF2 against r²SCAN+rVV10": {"on_each_member's_sign": {"agree": 16, "disagree": 0, "too_close_to_tell": 15}, "on_each_pair's_order": {"agree": 330, "disagree": 0, "too_close_to_tell": 135}, "mean_difference": 0.183, "mean_absolute_difference_as_percent_of_the_mean_size": 87.3, "mean_absolute_difference_in_changes_between_members_as_percent_of_their_mean_size": 19.5}, "optB88-vdW against r²SCAN+rVV10": {"on_each_member's_sign": {"agree": 20, "disagree": 0, "too_close_to_tell": 11}, "on_each_pair's_order": {"agree": 336, "disagree": 0, "too_close_to_tell": 129}, "mean_difference": -0.0268, "mean_absolute_difference_as_percent_of_the_mean_size": 22.4, "mean_absolute_difference_in_changes_between_members_as_percent_of_their_mean_size": 18.8}, "HSE06-D3(BJ) against r²SCAN+rVV10": {"on_each_member's_sign": {"agree": 20, "disagree": 0, "too_close_to_tell": 11}, "on_each_pair's_order": {"agree": 341, "disagree": 2, "too_close_to_tell": 122}, "mean_difference": 0.00516, "mean_absolute_difference_as_percent_of_the_mean_size": 20.7, "mean_absolute_difference_in_changes_between_members_as_percent_of_their_mean_size": 19.9}, "ωB97M-V against r²SCAN+rVV10": {"on_each_member's_sign": {"agree": 18, "disagree": 0, "too_close_to_tell": 9}, "on_each_pair's_order": {"agree": 267, "disagree": 0, "too_close_to_tell": 84}, "mean_difference": 0.06, "mean_absolute_difference_as_percent_of_the_mean_size": 30.0, "mean_absolute_difference_in_changes_between_members_as_percent_of_their_mean_size": 15.7}}}]}